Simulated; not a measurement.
{"material": "P6₃/mmc WSe₂(0001) on C2/m AlWO₄(20-1)", "family": "junctions of semiconductors and insulators", "design": {"substrate": "AlWO4", "film": "WSe2", "fit": 1}, "method": "One abrupt interface between two stoichiometric slabs in vacuum, at 0 K, with the film strained to the substrate. Indices are on the axes of each space group's standard setting. Each crystal was relaxed beforehand in r²SCAN+rVV10 in VASP. The learned potential PET-MAD ranked its faces and endings, and with D3 chose the arrangement, and but for magnetic metals and some other magnets set the film's thinning and inner displacements and each slab's far face, which DFT holds as they are. r²SCAN+rVV10 in our DFT code (PAW, 480 eV, dipole correction) relaxed up to 6 Å on each side of the interface, and the same atoms of each slab alone, for up to three pairs of endings. The values are those of the pair with the highest work of separation less the cost of its two cuts, which is the potential's less what the bare slabs gain in DFT. Band edges are those of the unstrained bulk crystals in HSE06, plus any spin–orbit shift from r²SCAN in VASP, lined up by the atoms' potentials in each slab's middle, and followed to the interface along any field there.", "check_against_measurements": {"summary": "The valence offsets were compared with published measurements on 103 pairs, whatever face was measured, and the conduction offsets on 40, many of them derived from measured gaps. They were 0.91 and 0.93 eV off (root mean square). Half of the valence offsets were within 0.38 eV, but 19 missed by over 1 eV, and the worst by 3.9 eV. Sorted afterwards, those with a face that is said to be made neutral by a partly filled plane, or with a warning of a field, did no better than predicting no change, and those with a gap of over 6 eV were about 1.2 eV off. The work and the dipole are unchecked. About a fifth of the library was added after this comparison: most of its magnets, ordered alloys and semimetals, every crystal of over 24 atoms, and those with Pr, Nd or a noble gas.", "properties": {"valence offset": {"bar": "missed, with a mean error in a change of 0.92 eV, against a bar of 0.35 and 1.76 for predicting no change", "least_change_taken_as_resolved": "0.95 eV"}, "conduction offset": {"bar": "missed, with a mean error in a change of 0.70 eV, against a bar of 0.35 and 1.42 for predicting no change", "least_change_taken_as_resolved": "0.95 eV"}}}, "warnings": ["Nothing tests how far the two crystals would react in time, or whether this interface could be grown. Other faces, endings or oxygen contents can give very different values."], "caution": "Some of these results are doubtful; see the notes after them.", "substrate": {"formula": "AlWO4", "space_group": "C2/m", "lattice_lengths_A": [9.084, 5.71, 4.547], "face": "(20-1)", "cells_in_the_ending": 1, "outer_planes_before_relaxing": "O₂, Al₂W₂O₄ at 1.5 Å, O₂ at 2.9 Å", "on_the_relaxed_bare_face": "each element's outermost atom lies at a depth of 0.0 Å for O, 1.4 Å for W and 1.5 Å for Al", "hse06_gap_eV": 2.33, "r2scan_rvv10_gap_without_spin_orbit_coupling_eV": 1.41, "spin_orbit_coupling_included": true, "bare_ionisation_energy_eV": 7.6, "bare_electron_affinity_eV": 5.27}, "film": {"formula": "WSe2", "space_group": "P6_3/mmc", "lattice_lengths_A": [3.299, 3.299, 13.083], "face": "(0001)", "cells_in_the_ending": 1, "outer_planes_before_relaxing": "Se, W at 1.7 Å", "on_the_relaxed_bare_face": "each element's outermost atom lies at a depth of 0.0 Å for Se and 1.7 Å for W", "note": "The lattice lengths are the unstrained crystal's, and the bare levels the strained film's.", "hse06_gap_eV": 1.42, "r2scan_rvv10_gap_without_spin_orbit_coupling_eV": 1.12, "spin_orbit_coupling_included": true, "bare_ionisation_energy_eV": 4.99, "bare_electron_affinity_eV": 3.58}, "fit": "8 cells of WSe₂(0001) on 2 of AlWO₄(20-1), with [1-100] along [010], in 71.9 Å² and 264 atoms; the film is strained by −0.1% and −4.5% in the plane and +1.6% along its normal", "values": {"valence_offset_eV": 2.11, "conduction_offset_eV": 1.19, "work_of_separation_J_per_m2": 0.34, "shortest_distance_across_A": 2.97, "interface_dipole_eV": -0.5, "alignment": "staggered (type II), with the lower conduction edge in AlWO₄ and the higher valence edge in WSe₂"}, "standard_errors": {"valence_offset_eV": 0.2, "conduction_offset_eV": 0.2, "interface_dipole_eV": 0.2}, "definitions": {"valence_offset_eV": "The film's valence edge less the substrate's.", "conduction_offset_eV": "The film's conduction edge less the substrate's.", "work_of_separation_J_per_m2": "The energy to part the interface into two relaxed slabs, with the film still strained.", "shortest_distance_across_A": "The shortest distance between an atom of the substrate and one of the film.", "interface_dipole_eV": "How far joining raises the film's levels against the substrate's, from where a common vacuum level puts them.", "standard_errors": "Rough allowances for tied endings, a field in a slab, charge in r²SCAN's bands or a semimetal's gap on the k-mesh. They aren't statistical, and leave out the method's own error."}, "search": ["the learned potential PET-MAD, with D3's dispersion, relaxed 32 placings, and has a work of separation of 0.29 J/m² for this one", "AlWO₄ ends, before relaxing and in one cell of its face, in O₂, Al₂W₂O₄ at 1.5 Å, O₂ at 2.9 Å", "WSe₂ ends, before relaxing and in one cell of its face, in Se, W at 1.7 Å"], "other_endings": [], "bonding": "shortest distance across 2.97 Å (Se–O, the film's atom first); contacts within 1.17 times their covalent radii and 0.7 Å of both atoms' shortest: none", "structure": {"cell_A": [[5.71, 0.0, 0.0], [0.0, 12.6, 0.0], [0.0, 0.0, 64.0]], "symbols": "O O Al O O W W O O Al O O O O Al O O W W O O Al O O O O Al O O W W O O Al O O O O Al O O W W O O Al O O O O Al O O W W O O Al O O O O Al O O W W O O Al O O O O Al O O W W O O Al O O O O Al O O W W O O Al O O O O Al O O W W O O Al O O O O Al O O W W O O Al O O O O Al O O W W O O Al O O O O Al O O W W O O Al O O O O Al O O W W O O Al O O O O Al O O W W O O Al O O Se W Se Se W Se Se W Se Se W Se Se W Se Se W Se Se W Se Se W Se Se W Se Se W Se Se W Se Se W Se Se W Se Se W Se Se W Se Se W Se Se W Se Se W Se Se W Se Se W Se Se W Se Se W Se Se W Se Se W Se Se W Se Se W Se Se W Se Se W Se Se W Se Se W Se Se W Se Se W Se", "substrate_atoms": 168, "positions_from_the_learned_potential_A": [[2.86, 6.33, 7.65], [5.71, 6.24, 7.9], [5.71, 3.15, 9.22], [4.25, 4.3, 9.02], [1.46, 4.3, 9.02], [4.19, 6.26, 9.04], [1.53, 6.26, 9.04], [4.3, 1.93, 9.02], [1.41, 1.94, 9.02], [2.85, 3.08, 9.38], [5.71, 6.3, 10.39], [2.85, 6.25, 10.52], [5.71, 3.16, 11.0], [2.86, 3.11, 11.17], [2.85, 0.03, 12.32], [1.39, 1.23, 12.41], [4.32, 1.22, 12.41], [1.3, 3.13, 12.48], [4.41, 3.13, 12.48], [4.31, 5.04, 12.42], [1.4, 5.04, 12.42], [2.85, 6.24, 12.53], [2.85, 3.15, 13.76], [5.71, 3.11, 13.95], [2.85, 0.01, 14.25], [2.85, 6.27, 14.44], [2.85, 3.17, 15.63], [1.41, 4.39, 15.73], [4.3, 4.39, 15.73], [1.3, 6.29, 15.74], [4.41, 6.29, 15.74], [1.45, 1.89, 15.74], [4.26, 1.89, 15.74], [5.71, 3.11, 15.84], [2.85, 6.3, 17.04], [5.71, 6.27, 17.23], [2.85, 3.16, 17.53], [5.71, 3.13, 17.72], [5.71, 0.02, 18.91], [4.26, 1.24, 19.01], [1.45, 1.24, 19.01], [4.16, 3.14, 19.01], [1.55, 3.14, 19.01], [1.45, 5.04, 19.02], [4.26, 5.04, 19.02], [5.71, 6.26, 19.12], [5.71, 3.15, 20.31], [2.85, 3.12, 20.5], [5.71, 0.01, 20.8], [5.71, 6.28, 20.99], [5.71, 3.17, 22.18], [4.26, 4.39, 22.28], [1.45, 4.39, 22.28], [4.16, 6.29, 22.29], [1.55, 6.29, 22.29], [4.3, 1.89, 22.29], [1.41, 1.89, 22.29], [2.85, 3.11, 22.39], [2.85, 0.01, 23.59], [2.85, 6.27, 23.78], [5.71, 3.17, 24.08], [2.85, 3.13, 24.27], [2.85, 0.04, 25.5], [1.4, 1.25, 25.6], [4.31, 1.25, 25.6], [1.3, 3.15, 25.55], [4.41, 3.15, 25.55], [4.32, 5.06, 25.61], [1.39, 5.06, 25.61], [2.85, 6.26, 25.71], [2.86, 3.18, 26.86], [5.71, 3.12, 27.04], [2.86, 0.04, 27.48], [2.85, 6.29, 27.62], [2.86, 3.21, 28.65], [1.4, 4.35, 29.01], [4.31, 4.35, 29.01], [1.31, 6.32, 28.97], [4.39, 6.32, 28.96], [1.47, 1.98, 29.02], [4.25, 1.98, 29.02], [0.0, 3.13, 28.81], [0.0, 0.04, 30.12], [5.7, 6.27, 30.39], [0.0, 0.03, 7.65], [2.85, 12.54, 7.9], [2.85, 9.45, 9.22], [1.39, 10.6, 9.02], [4.32, 10.61, 9.02], [1.33, 12.56, 9.04], [4.38, 12.56, 9.04], [1.45, 8.23, 9.02], [4.26, 8.24, 9.02], [5.71, 9.38, 9.38], [2.85, 12.6, 10.39], [5.71, 12.55, 10.52], [2.85, 9.46, 11.0], [0.0, 9.41, 11.17], [5.71, 6.33, 12.32], [4.24, 7.53, 12.41], [1.47, 7.52, 12.41], [4.15, 9.43, 12.48], [1.56, 9.43, 12.48], [1.46, 11.34, 12.42], [4.25, 11.34, 12.42], [5.71, 12.54, 12.53], [5.71, 9.45, 13.76], [2.85, 9.41, 13.95], [5.71, 6.31, 14.25], [5.71, 12.57, 14.44], [5.71, 9.47, 15.63], [4.26, 10.69, 15.73], [1.45, 10.69, 15.73], [4.16, 12.59, 15.74], [1.55, 12.59, 15.74], [4.3, 8.19, 15.74], [1.41, 8.19, 15.74], [2.85, 9.41, 15.84], [5.71, 12.6, 17.04], [2.85, 12.57, 17.23], [5.71, 9.46, 17.53], [2.85, 9.43, 17.72], [2.85, 6.32, 18.91], [1.41, 7.54, 19.01], [4.3, 7.54, 19.01], [1.3, 9.44, 19.01], [4.41, 9.44, 19.01], [4.3, 11.34, 19.02], [1.41, 11.34, 19.02], [2.85, 12.56, 19.12], [2.85, 9.45, 20.31], [5.71, 9.42, 20.5], [2.85, 6.31, 20.8], [2.85, 12.58, 20.99], [2.85, 9.47, 22.18], [1.41, 10.69, 22.28], [4.3, 10.69, 22.28], [1.3, 12.59, 22.29], [4.41, 12.59, 22.29], [1.45, 8.19, 22.29], [4.26, 8.19, 22.29], [5.71, 9.41, 22.39], [5.71, 6.31, 23.59], [5.71, 12.57, 23.78], [2.85, 9.47, 24.08], [5.71, 9.43, 24.27], [0.0, 6.34, 25.5], [4.25, 7.55, 25.6], [1.46, 7.55, 25.61], [4.16, 9.45, 25.55], [1.56, 9.45, 25.55], [1.47, 11.36, 25.61], [4.25, 11.36, 25.61], [0.0, 12.56, 25.71], [0.0, 9.47, 26.86], [2.85, 9.42, 27.04], [0.0, 6.33, 27.47], [0.01, 12.59, 27.62], [5.71, 9.5, 28.65], [4.25, 10.65, 29.01], [1.45, 10.65, 29.01], [4.17, 0.02, 28.96], [1.54, 0.02, 28.96], [4.32, 8.28, 29.02], [1.39, 8.28, 29.02], [2.85, 9.43, 28.81], [2.85, 6.35, 30.12], [2.86, 12.6, 30.39], [0.5, 0.99, 56.35], [1.47, 12.02, 54.66], [0.5, 0.99, 52.97], [1.45, 12.02, 49.64], [0.48, 1.0, 47.94], [1.45, 12.02, 46.25], [0.5, 1.0, 43.0], [1.46, 12.03, 41.3], [0.5, 1.0, 39.61], [1.47, 11.99, 36.27], [0.51, 0.97, 34.58], [1.47, 11.99, 32.91], [0.5, 4.14, 56.35], [1.47, 2.57, 54.66], [0.5, 4.14, 52.97], [1.45, 2.57, 49.64], [0.48, 4.15, 47.94], [1.45, 2.57, 46.25], [0.5, 4.15, 43.0], [1.46, 2.58, 41.3], [0.5, 4.15, 39.61], [1.48, 2.55, 36.27], [0.51, 4.12, 34.58], [1.48, 2.54, 32.88], [3.36, 2.57, 56.35], [4.32, 0.99, 54.66], [3.35, 2.57, 52.97], [4.31, 1.0, 49.64], [3.34, 2.57, 47.94], [4.31, 1.0, 46.25], [3.35, 2.58, 43.0], [4.32, 1.0, 41.3], [3.35, 2.57, 39.61], [4.33, 0.98, 36.27], [3.37, 2.55, 34.58], [4.34, 0.97, 32.9], [0.5, 7.29, 56.35], [1.47, 5.72, 54.66], [0.5, 7.29, 52.97], [1.45, 5.72, 49.64], [0.48, 7.3, 47.94], [1.45, 5.72, 46.25], [0.5, 7.3, 43.0], [1.46, 5.73, 41.3], [0.5, 7.3, 39.61], [1.48, 5.7, 36.27], [0.51, 7.28, 34.58], [1.49, 5.69, 32.91], [3.36, 5.72, 56.35], [4.32, 4.14, 54.66], [3.35, 5.72, 52.97], [4.31, 4.15, 49.64], [3.34, 5.72, 47.94], [4.31, 4.15, 46.25], [3.35, 5.73, 43.0], [4.32, 4.15, 41.3], [3.35, 5.72, 39.61], [4.34, 4.12, 36.27], [3.37, 5.7, 34.58], [4.34, 4.13, 32.88], [0.5, 10.44, 56.35], [1.47, 8.87, 54.66], [0.5, 10.44, 52.97], [1.45, 8.87, 49.64], [0.48, 10.45, 47.94], [1.45, 8.87, 46.25], [0.5, 10.45, 43.0], [1.46, 8.88, 41.3], [0.5, 10.45, 39.61], [1.48, 8.85, 36.27], [0.5, 10.41, 34.58], [1.48, 8.85, 32.88], [3.36, 8.87, 56.35], [4.32, 7.29, 54.66], [3.35, 8.87, 52.97], [4.31, 7.3, 49.64], [3.34, 8.87, 47.94], [4.31, 7.3, 46.25], [3.35, 8.88, 43.0], [4.32, 7.3, 41.3], [3.35, 8.87, 39.61], [4.33, 7.28, 36.27], [3.36, 8.85, 34.58], [4.33, 7.28, 32.9], [3.36, 12.02, 56.35], [4.32, 10.44, 54.66], [3.35, 12.02, 52.97], [4.31, 10.45, 49.64], [3.34, 12.02, 47.94], [4.31, 10.45, 46.25], [3.35, 12.03, 43.0], [4.32, 10.45, 41.3], [3.35, 12.02, 39.61], [4.33, 10.42, 36.27], [3.37, 11.99, 34.58], [4.33, 10.42, 32.88]], "relaxed_positions_A": [[2.86, 6.33, 7.65], [5.71, 6.24, 7.9], [5.71, 3.15, 9.22], [4.25, 4.3, 9.02], [1.46, 4.3, 9.02], [4.19, 6.26, 9.04], [1.53, 6.26, 9.04], [4.3, 1.93, 9.02], [1.41, 1.94, 9.02], [2.85, 3.08, 9.38], [5.71, 6.3, 10.39], [2.85, 6.25, 10.52], [5.71, 3.16, 11.0], [2.86, 3.11, 11.17], [2.85, 0.03, 12.32], [1.39, 1.23, 12.41], [4.32, 1.22, 12.41], [1.3, 3.13, 12.48], [4.41, 3.13, 12.48], [4.31, 5.04, 12.42], [1.4, 5.04, 12.42], [2.85, 6.24, 12.53], [2.85, 3.15, 13.76], [5.71, 3.11, 13.95], [2.85, 0.01, 14.25], [2.85, 6.27, 14.44], [2.85, 3.17, 15.63], [1.41, 4.39, 15.73], [4.3, 4.39, 15.73], [1.3, 6.29, 15.74], [4.41, 6.29, 15.74], [1.45, 1.89, 15.74], [4.26, 1.89, 15.74], [5.71, 3.11, 15.84], [2.85, 6.3, 17.04], [5.71, 6.27, 17.23], [2.85, 3.16, 17.53], [5.71, 3.13, 17.72], [5.71, 0.02, 18.91], [4.26, 1.24, 19.01], [1.45, 1.24, 19.01], [4.16, 3.14, 19.01], [1.55, 3.14, 19.01], [1.45, 5.04, 19.02], [4.26, 5.04, 19.02], [5.71, 6.26, 19.12], [5.71, 3.15, 20.31], [2.85, 3.12, 20.5], [5.71, 0.01, 20.8], [5.71, 6.28, 20.99], [5.71, 3.17, 22.18], [4.26, 4.39, 22.28], [1.45, 4.39, 22.28], [4.16, 6.29, 22.29], [1.55, 6.29, 22.29], [4.3, 1.89, 22.29], [1.41, 1.89, 22.29], [2.85, 3.11, 22.39], [2.85, 0.01, 23.59], [2.85, 6.27, 23.78], [5.71, 3.17, 24.08], [2.85, 3.13, 24.27], [2.86, 0.02, 25.51], [1.41, 1.25, 25.58], [4.3, 1.25, 25.58], [1.3, 3.15, 25.54], [4.41, 3.15, 25.55], [4.31, 5.04, 25.6], [1.4, 5.04, 25.6], [2.85, 6.27, 25.72], [2.86, 3.16, 26.84], [5.71, 3.12, 27.03], [2.86, 0.03, 27.46], [2.85, 6.3, 27.6], [2.86, 3.28, 28.64], [1.43, 4.41, 28.95], [4.28, 4.41, 28.94], [1.31, 6.4, 28.97], [4.39, 6.4, 28.96], [1.47, 2.04, 29.01], [4.25, 2.04, 29.02], [0.0, 3.22, 28.82], [0.01, 0.17, 30.13], [5.7, 6.03, 30.34], [0.0, 0.03, 7.65], [2.85, 12.54, 7.9], [2.85, 9.45, 9.22], [1.39, 10.6, 9.02], [4.32, 10.61, 9.02], [1.33, 12.56, 9.04], [4.38, 12.56, 9.04], [1.45, 8.23, 9.02], [4.26, 8.24, 9.02], [5.71, 9.38, 9.38], [2.85, 12.6, 10.39], [5.71, 12.55, 10.52], [2.85, 9.46, 11.0], [0.0, 9.41, 11.17], [5.71, 6.33, 12.32], [4.24, 7.53, 12.41], [1.47, 7.52, 12.41], [4.15, 9.43, 12.48], [1.56, 9.43, 12.48], [1.46, 11.34, 12.42], [4.25, 11.34, 12.42], [5.71, 12.54, 12.53], [5.71, 9.45, 13.76], [2.85, 9.41, 13.95], [5.71, 6.31, 14.25], [5.71, 12.57, 14.44], [5.71, 9.47, 15.63], [4.26, 10.69, 15.73], [1.45, 10.69, 15.73], [4.16, 12.59, 15.74], [1.55, 12.59, 15.74], [4.3, 8.19, 15.74], [1.41, 8.19, 15.74], [2.85, 9.41, 15.84], [5.71, 12.6, 17.04], [2.85, 12.57, 17.23], [5.71, 9.46, 17.53], [2.85, 9.43, 17.72], [2.85, 6.32, 18.91], [1.41, 7.54, 19.01], [4.3, 7.54, 19.01], [1.3, 9.44, 19.01], [4.41, 9.44, 19.01], [4.3, 11.34, 19.02], [1.41, 11.34, 19.02], [2.85, 12.56, 19.12], [2.85, 9.45, 20.31], [5.71, 9.42, 20.5], [2.85, 6.31, 20.8], [2.85, 12.58, 20.99], [2.85, 9.47, 22.18], [1.41, 10.69, 22.28], [4.3, 10.69, 22.28], [1.3, 12.59, 22.29], [4.41, 12.59, 22.29], [1.45, 8.19, 22.29], [4.26, 8.19, 22.29], [5.71, 9.41, 22.39], [5.71, 6.31, 23.59], [5.71, 12.57, 23.78], [2.85, 9.47, 24.08], [5.71, 9.43, 24.27], [-0.0, 6.32, 25.51], [4.27, 7.55, 25.58], [1.44, 7.55, 25.58], [4.16, 9.45, 25.55], [1.55, 9.45, 25.55], [1.45, 11.34, 25.6], [4.26, 11.34, 25.6], [0.0, 12.57, 25.72], [0.0, 9.46, 26.84], [2.86, 9.42, 27.03], [-0.0, 6.33, 27.46], [0.01, 12.6, 27.6], [5.71, 9.58, 28.64], [4.29, 10.71, 28.94], [1.43, 10.71, 28.95], [4.18, 0.1, 28.96], [1.55, 0.1, 28.96], [4.32, 8.34, 29.02], [1.38, 8.34, 29.02], [2.86, 9.52, 28.82], [2.85, 6.47, 30.13], [2.87, 12.34, 30.34], [0.48, 0.97, 56.31], [1.45, 11.99, 54.61], [0.48, 0.97, 52.92], [1.43, 12.0, 49.6], [0.46, 0.97, 47.9], [1.43, 12.0, 46.21], [0.48, 0.97, 42.95], [1.44, 12.0, 41.26], [0.48, 0.97, 39.56], [1.45, 11.99, 36.29], [0.48, 0.96, 34.6], [1.45, 11.98, 32.92], [0.48, 4.12, 56.31], [1.45, 2.54, 54.61], [0.48, 4.12, 52.92], [1.43, 2.55, 49.6], [0.46, 4.12, 47.9], [1.43, 2.55, 46.21], [0.48, 4.12, 42.95], [1.44, 2.55, 41.26], [0.48, 4.12, 39.56], [1.46, 2.54, 36.29], [0.49, 4.11, 34.6], [1.45, 2.54, 32.9], [3.34, 2.54, 56.31], [4.3, 0.97, 54.61], [3.33, 2.54, 52.92], [4.29, 0.97, 49.6], [3.32, 2.54, 47.9], [4.29, 0.97, 46.21], [3.33, 2.55, 42.95], [4.3, 0.97, 41.26], [3.33, 2.55, 39.56], [4.31, 0.96, 36.29], [3.34, 2.54, 34.6], [4.31, 0.97, 32.91], [0.48, 7.27, 56.31], [1.45, 5.69, 54.61], [0.48, 7.27, 52.92], [1.43, 5.7, 49.6], [0.46, 7.27, 47.9], [1.43, 5.7, 46.21], [0.48, 7.27, 42.95], [1.44, 5.7, 41.26], [0.48, 7.27, 39.56], [1.46, 5.69, 36.29], [0.49, 7.26, 34.6], [1.47, 5.68, 32.92], [3.34, 5.69, 56.31], [4.3, 4.12, 54.61], [3.33, 5.69, 52.92], [4.29, 4.12, 49.6], [3.32, 5.7, 47.9], [4.29, 4.12, 46.21], [3.33, 5.7, 42.95], [4.3, 4.12, 41.26], [3.33, 5.7, 39.56], [4.31, 4.11, 36.29], [3.35, 5.69, 34.6], [4.31, 4.12, 32.9], [0.48, 10.42, 56.31], [1.45, 8.84, 54.61], [0.48, 10.42, 52.92], [1.43, 8.85, 49.6], [0.46, 10.42, 47.9], [1.43, 8.85, 46.21], [0.48, 10.42, 42.95], [1.44, 8.85, 41.26], [0.48, 10.42, 39.56], [1.46, 8.84, 36.29], [0.48, 10.41, 34.6], [1.46, 8.84, 32.9], [3.34, 8.84, 56.31], [4.3, 7.27, 54.61], [3.33, 8.84, 52.92], [4.29, 7.27, 49.6], [3.32, 8.85, 47.9], [4.29, 7.27, 46.21], [3.33, 8.85, 42.95], [4.3, 7.27, 41.26], [3.33, 8.85, 39.56], [4.32, 7.27, 36.29], [3.35, 8.84, 34.6], [4.32, 7.27, 32.91], [3.34, 11.99, 56.31], [4.3, 10.42, 54.61], [3.33, 11.99, 52.92], [4.29, 10.42, 49.6], [3.32, 12.0, 47.9], [4.29, 10.42, 46.21], [3.33, 12.0, 42.95], [4.3, 10.42, 41.26], [3.33, 12.0, 39.56], [4.31, 10.42, 36.29], [3.34, 11.99, 34.6], [4.31, 10.42, 32.9]], "largest_force_eV_per_A": 0.056}, "notes_on_the_results": {"warnings": ["Alone, the slab of AlWO₄ has states deep in its gap, as a face that isn't fully reconstructed does. Its bare levels, the dipole and the work may therefore be far from a real surface's, and so may the line-up where the crystals hardly bond.", "In r²SCAN's narrower gaps the two crystals' bands overlap, so charge that passes between them may make the offsets too small."]}, "run_times": ["structure search with the learned potential PET-MAD and D3 (264 atoms): 549 s on 16 vCPUs (AMD EPYC).", "r²SCAN+rVV10 potentials and edges of a bulk crystal in our DFT code, 2 runs (6 to 12 atoms): 6 to 7 s each on 16 vCPUs (AMD EPYC, Intel Xeon).", "HSE06 band edges of a bulk crystal in our DFT code, 2 runs (6 to 12 atoms): 13 to 15 s each on 16 vCPUs (AMD EPYC).", "r²SCAN+rVV10 relaxation of a slab in our DFT code, 3 runs (96 to 264 atoms): 108 to 2,486 s each on 16 vCPUs (AMD EPYC).", "r²SCAN+rVV10 single point of a slab in our DFT code, 3 runs (96 to 264 atoms): 39 to 424 s each on 16 vCPUs (AMD EPYC, Intel Xeon)."]}